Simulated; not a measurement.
{"reaction": "MoO2Cl2 + AlH3 → MoH(O)2Cl + AlH2Cl", "what": "Exchange of ligands in the gas: Cl on Mo changes places with H on the Al of AlH3.", "about": "One reaction of two uncharged molecules in the gas. The first is a precursor for atomic layer or chemical vapour deposition, a fragment of one or the product of its earlier exchanges, and the other a co-reactant, etchant, by-product or radical that it may meet. Such reactions run where doses overlap, and are only analogues of those on a surface. The reaction was listed by rule, so the same pair may react faster in another way, and its molecules may never have been made. Each is taken as a monomer, though some, such as BH3 and many of Al's, dimerise. Formulas show which atoms are joined, and no multiple bonds.", "method": {"program": "PySCF 2.15.1, in Gaussian basis sets with density fitting. Elements beyond Kr have scalar-relativistic core potentials, and lighter ones no relativity.", "search": "The learned potential OrbMol-v2 searched each molecule's shapes, conformers and spins. It sought the path from random guesses with the bonds half made, and by drawing the free molecules together, and followed each saddle down on both sides. Isomers of one complex are taken to interconvert freely.", "structures": "The lowest few forms of each molecule and the lowest path's saddles were relaxed in ωB97X-D3(BJ), in def2-TZVP with def2-SVP on C and H. So were that path's intermediates, and the reactants' complex and the deepest one where the potential binds them by over 34 kJ/mol, in one whole spin. That functional also gave the harmonic vibrations (by finite differences), the dipoles, the Mayer bond orders and the Hirshfeld charges, whose free atoms are spherical, spin-restricted Hartree–Fock ones.", "energies": "Single points on those structures in def2-TZVPD, with no counterpoise correction. ωB97M-V is the main method, and each molecule has the spin that is lowest in it. Open shells are unrestricted, and so is a singlet saddle, pair's complex or molecule with a partly filled d shell, where ωB97X-D3(BJ) finds that lower. Those states were tested for stability only in that functional, from which the others start. The d⁰ molecules of Cr, Ru and Os were tested too, unless a doubt says otherwise, but are taken as open shells only where all four functionals prefer that by 8 kJ/mol or more, since exact exchange favours it. Other singlet molecules are restricted and untested. r²SCAN has no exact exchange, and usually puts barriers too low. Spin–orbit coupling is left out, but for the levels of free O, OH and halogen atoms, which are from separate first-order PBE0 runs in our DFT code.", "CCSD(T)": "On restricted Hartree–Fock orbitals with a frozen core, in def2-TZVPP, plus MP2's change on going to def2-QZVPP. It isn't extrapolated to a complete basis. Transition metals' outer s and p shells, and the d shells of Ga to Br and In to I, are correlated in these valence bases with no counterpoise correction, which overbinds their saddles and complexes (by up to 26 kJ/mol, or 39%, in a few tests in MP2).", "thermal_terms": "Ideal gases at 1 bar, of rigid rotors with unscaled harmonic vibrations, each in one conformer. The entropy of modes under about 100 cm⁻¹ is damped by Grimme's formula. All the methods share these terms.", "rates": "Transition-state theory from the free reactants over each saddle, with Eckart's tunnelling. That is in series with their meeting, as hard spheres 5 Å across, and with the products' parting, by detailed balance with such a meeting (or for a single product, with its falling apart at kT/h). They're forward rates, in the limit of high pressure, with any complex in a steady state. An error of 10 kJ/mol changes one eightfold at 300 °C. The shared entropies' error can be tenfold too, and isn't in the spread."}, "known_errors": ["Against measurements on small molecules, ωB97M-V missed three of our five marks. Its reaction enthalpies are off by 7 kJ/mol on average (8%) in 27 cases with no transition metal, which passed, and by 20 (24%) in 14 with one, which missed. Its 16 rates of abstraction are off threefold on average, which passed. Its 12 other rates are off twentyfold, and their changes between like cases by 106%, which missed. The worst are its only two of transition metals: Ti(NMe2)4 with NH3 is ten million times too slow, for no known reason, and Fe(CO)4 with H2, which changes spin, 20,000 times too fast. Its 20 activation energies are off by 7 kJ/mol (42%), which missed. In that order CCSD(T), which lacks that Ti case, is off by 6%, 16%, elevenfold, eightfold and 21%. Four more cases have no calculated rate. Nearly all the rates are of silanes and germanes, and none is of Mo, W, Ru, Rh or Ir, nor of an exchange between centres, a silylation, an addition to an oxo or a transfer of O.", "In 47 random cases with a rate, most of them small, a separate search from other random starts gave one over ten times higher in 1 (2%), by 300,000 times, and over ten times lower in 2.", "DFT refines only the potential's lowest saddle for a stage, unless that fails. "], "molecules": {"MoO2Cl2": {"spin": "singlet", "reacting_bonds": ["Mo–Cl 2.24 Å, order 1.00"], "charges_e": ["Mo +0.89"], "dipole_D": 1.02, "symmetry_number": 2}, "AlH3": {"spin": "singlet", "reacting_bonds": ["Al–H 1.59 Å, order 0.95"], "charges_e": ["Al +0.49"], "dipole_D": 0.0, "symmetry_number": 6}, "MoH(O)2Cl": {"spin": "singlet", "reacting_bonds": ["Mo–H 1.70 Å, order 0.93"], "charges_e": ["Mo +0.86"], "dipole_D": 1.49, "symmetry_number": 1}, "AlH2Cl": {"spin": "singlet", "reacting_bonds": ["Al–Cl 2.10 Å, order 1.18"], "charges_e": ["Al +0.52"], "dipole_D": 1.3, "symmetry_number": 2}}, "reaction_enthalpy_at_298_K_kJ_mol": {"ωB97M-V": -42.7, "PW6B95-D3(BJ)": -33.3, "PBE0-D3(BJ)": -32.1, "r²SCAN-D4": -27.1, "CCSD(T)": -35.6, "range": "15.6 kJ/mol, 46% of their mean size", "signs": "agree"}, "of_which_zero_point_kJ_mol": 4.2, "reaction_entropy_at_298_K_J_mol_K": 22.4, "ωB97M-V_reaction_free_energy_at_1_bar_kJ_mol": {"100 °C": -51.2, "200 °C": -53.5, "300 °C": -55.7, "400 °C": -58.0}, "paths": [{"whole_spin": "singlet", "tries": 64, "path": "The lowest found. A lower one may exist.", "stages": [{"no_barrier": "On the potential the free reactants can fall together into an intermediate with both the old and the new bonds with no barrier. ωB97X-D3(BJ) single points at 20 places on that approach, from +0 to -111 kJ/mol over those molecules in their lowest spins, show none over 4 kJ/mol, though one between two of them wouldn't show, and that functional and basis tend to bind more than ωB97M-V does."}, {"saddle_between": "an intermediate with both the old and the new bonds and the products' complex, by descents in DFT", "imaginary_mode_cm-1": "252i", "enthalpy_over_the_free_reactants_at_298_K_kJ_mol": {"ωB97M-V": -59.9, "PW6B95-D3(BJ)": -62.3, "PBE0-D3(BJ)": -58.8, "r²SCAN-D4": -52.8, "CCSD(T)": -56.6, "range": "9.5 kJ/mol, 16% of their mean size", "signs": "agree"}, "of_which_zero_point_kJ_mol": 10.6, "entropy_at_298_K_J_mol_K": -150.1, "parting": ["Mo–Cl 2.66 Å, order 0.44", "Al–H 2.15 Å, order 0.14"], "forming": ["Mo–H 1.72 Å, order 0.78", "Al–Cl 2.20 Å, order 0.80"], "other_bonds_between_the_two": ["Mo–Al 2.96 Å, order 0.18", "O–Al 2.59 Å, order 0.15"], "charge_on_the_first_reactants_atoms_e": -0.06, "structure_Å": "Mo 0.00 0.00 0.00; Cl 2.23 -0.58 1.33; Cl -0.28 1.46 1.73; O -1.55 -0.26 -0.55; O 0.92 0.52 -1.30; Al 2.49 -1.44 -0.68; H 0.41 -1.66 -0.19; H 3.44 -0.62 -1.61; H 2.29 -3.00 -0.75"}], "lowest_complexes_found": [{"what": "the products' complex", "enthalpy_over_the_free_reactants_at_298_K_kJ_mol": {"ωB97M-V": -149.0, "PW6B95-D3(BJ)": -146.9, "PBE0-D3(BJ)": -145.2, "r²SCAN-D4": -142.1, "range": "6.9 kJ/mol, 5% of their mean size", "signs": "agree"}, "entropy_at_298_K_J_mol_K": -148.2, "parting": ["Mo–Cl 2.46 Å, order 0.69", "Al–H 3.93 Å, order 0.00"], "forming": ["Mo–H 1.68 Å, order 0.93", "Al–Cl 2.34 Å, order 0.52"], "other_bonds_between_the_two": ["O–Al 1.82 Å, order 0.72"], "charge_on_the_first_reactants_atoms_e": -0.01}, {"what": "the reactants' complex", "enthalpy_over_the_free_reactants_at_298_K_kJ_mol": {"ωB97M-V": -109.6, "PW6B95-D3(BJ)": -116.6, "PBE0-D3(BJ)": -117.2, "r²SCAN-D4": -119.6, "range": "10.0 kJ/mol, 9% of their mean size", "signs": "agree"}, "entropy_at_298_K_J_mol_K": -145.9, "parting": ["Mo–Cl 2.29 Å, order 1.05", "Al–H 1.82 Å, order 0.30"], "forming": ["Mo–H 1.80 Å, order 0.62", "Al–Cl 4.08 Å, order 0.00"], "other_bonds_between_the_two": ["Mo–Al 2.81 Å, order 0.26", "O–Al 1.81 Å, order 0.75"], "charge_on_the_first_reactants_atoms_e": -0.07}, {"what": "an intermediate with both the old and the new bonds", "enthalpy_over_the_free_reactants_at_298_K_kJ_mol": {"ωB97M-V": -91.3, "PW6B95-D3(BJ)": -94.7, "PBE0-D3(BJ)": -95.8, "r²SCAN-D4": -93.0, "range": "4.5 kJ/mol, 5% of their mean size", "signs": "agree"}, "entropy_at_298_K_J_mol_K": -144.8, "parting": ["Mo–Cl 2.51 Å, order 0.55", "Al–H 1.72 Å, order 0.39"], "forming": ["Mo–H 1.82 Å, order 0.51", "Al–Cl 2.24 Å, order 0.68"], "other_bonds_between_the_two": ["Mo–Al 3.07 Å, order 0.22"], "charge_on_the_first_reactants_atoms_e": 0.0}]}], "rates": {"°C": [100, 200, 300, 400], "log10_rate_constant_cm3_per_molecule_and_s": {"ωB97M-V": [-9.4, -9.3, -9.3, -9.5], "PW6B95-D3(BJ)": [-9.4, -9.3, -9.3, -9.5], "PBE0-D3(BJ)": [-9.4, -9.3, -9.4, -9.6], "r²SCAN-D4": [-9.4, -9.4, -9.5, -9.9], "CCSD(T)": [-9.4, -9.3, -9.4, -9.7], "range": [0.0, 0.1, 0.2, 0.4]}, "ωB97M-V_log10_chance_per_collision": [0.0, 0.0, -0.1, -0.3], "ωB97M-V_limited_at_300_°C_by": "the reactants' meeting, so this is only a ceiling, and the need to line up can make the real rate far lower", "ωB97M-V_tunnelling_factor_at_the_highest_saddle": [1.0, 1.0, 1.0, 1.0]}, "doubts": ["Some of these results are doubtful; see the notes after them."], "notes_on_the_results": {"doubts": ["Its highest saddle lies below the free reactants in electronic energy, where transition-state theory overstates the rate."]}, "run_times": ["search over shapes, conformers and spins, with the learned potential OrbMol-v2, 4 runs (4 to 5 atoms): 13 to 24 s each on 4 vCPUs (AMD EPYC, Intel Xeon).", "ωB97X-D3(BJ) relaxations and vibrations, and single points in four functionals, in PySCF, 2 runs (5 atoms): 83 to 182 s each on 8 vCPUs (AMD EPYC, Intel Xeon).", "ωB97X-D3(BJ) relaxations and vibrations, and single points in four functionals, in PySCF, 2 runs (4 atoms): 15 to 25 s each on 4 vCPUs (AMD EPYC).", "search for a reaction's path, with the learned potential OrbMol-v2 (9 atoms): 139 s on 16 vCPUs (AMD EPYC).", "ωB97X-D3(BJ) single points along a path, in PySCF (9 atoms): 193 s on 8 vCPUs (Intel Xeon).", "ωB97X-D3(BJ) saddle search and vibrations, and single points in four functionals, in PySCF (9 atoms): 1,077 s on 8 vCPUs (Intel Xeon).", "ωB97X-D3(BJ) relaxation of a complex, its vibrations, and single points in four functionals, in PySCF, 3 runs (9 atoms): 414 to 526 s each on 8 vCPUs (AMD EPYC, Intel Xeon).", "CCSD(T) in a triple-zeta basis, and MP2 in that and a quadruple-zeta one, in PySCF (9 atoms): 855 s on 16 vCPUs (AMD EPYC).", "CCSD(T) in a triple-zeta basis, and MP2 in that and a quadruple-zeta one, in PySCF, 2 runs (5 atoms): 125 to 304 s each on 8 vCPUs (AMD EPYC).", "CCSD(T) in a triple-zeta basis, and MP2 in that and a quadruple-zeta one, in PySCF, 2 runs (4 atoms): 7 to 17 s each on 4 vCPUs (AMD EPYC)."]}